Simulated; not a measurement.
{"material": "amorphous Si₅₈Al₂₅La₁₇ oxynitride with 39% N", "family": "silicate, aluminate and oxynitride glasses", "design": {"Al": 25, "Mg": 0, "Sr": 0, "La": 17, "Y": 0, "Sc": 0, "Ta": 0, "Ti": 0, "nitrogen": 39}, "nominal_atomic_percent": {"Si": 23.22, "Al": 10.01, "La": 6.81, "O": 36.58, "N": 23.39}, "method": "One small cell of this glass, which a learned potential quenched from the melt. r²SCAN in the DFT code relaxed the atoms without spin, in a cell whose volume the potential had set, and HSE06 was run on the result. A gap lies between a cell's highest filled and lowest empty levels at Γ, so tail and defect states count. The formation energy is from the elements' crystals and O₂ and N₂ molecules, with no correction. The quench is many orders of magnitude faster than any real melt's, and the glass has no hydrogen or pores, so a deposited film may be denser or lighter. This composition may crystallise, unmix or lose nitrogen when it is really melted.", "check_against_measurements": "None of these values has been checked against measurements.", "atoms_in_the_cell": {"Al": 8, "La": 6, "N": 18, "O": 30, "Si": 18}, "shows_crystalline_order": false, "formation_energy_ev_per_atom": -2.397, "r2scan_gap_ev": 3.302, "hse06_gap_ev": 4.359, "relaxation": {"converged": true, "steps": 8, "energy_change_ev": -0.084, "largest_force_left_ev_per_angstrom": 0.042}, "structure_from_the_learned_potential": {"cubic_cell_side_angstrom": 10.141, "positions_angstrom": {"Al": [[7.277, 5.978, 0.234], [9.672, 10.064, 8.171], [2.554, 6.637, 1.391], [8.252, 7.162, 7.468], [2.517, 5.537, 6.177], [3.238, 7.334, 8.644], [0.428, 1.322, 1.856], [4.934, 4.42, 4.34]], "La": [[9.12, 3.517, 9.559], [3.916, 1.03, 9.657], [7.355, 0.308, 1.079], [8.2, 9.298, 4.886], [9.628, 5.281, 3.046], [4.829, 0.398, 5.201]], "N": [[1.275, 4.831, 7.511], [0.454, 3.852, 5.107], [4.259, 7.159, 2.071], [5.845, 3.791, 2.821], [5.187, 6.184, 4.765], [3.707, 6.584, 7.075], [8.6, 3.557, 6.622], [3.678, 3.6, 8.603], [1.312, 3.682, 0.046], [1.451, 2.678, 2.81], [1.183, 7.9, 1.383], [5.874, 4.689, 10.138], [5.949, 4.974, 7.23], [6.36, 10.037, 8.963], [6.433, 7.689, 7.029], [9.83, 1.073, 5.313], [6.324, 2.669, 8.05], [5.992, 3.102, 5.237]], "O": [[6.902, 0.61, 6.365], [1.893, 5.227, 2.218], [2.405, 8.773, 9.251], [6.03, 8.655, 3.908], [8.381, 3.076, 3.932], [1.862, 9.371, 6.098], [1.682, 6.701, 5.124], [9.163, 2.026, 1.075], [1.195, 8.95, 3.829], [8.527, 1.235, 8.489], [9.186, 6.145, 6.288], [3.686, 3.396, 1.357], [4.848, 7.833, 9.349], [2.645, 6.032, 9.747], [5.762, 2.074, 0.676], [9.218, 7.558, 3.272], [6.721, 1.1, 3.473], [9.614, 9.973, 2.388], [8.477, 5.072, 1.187], [8.24, 6.2, 8.92], [3.118, 4.186, 4.822], [2.315, 1.721, 5.339], [4.421, 9.612, 7.32], [1.674, 0.473, 0.838], [9.013, 8.769, 7.149], [6.757, 7.553, 0.911], [4.988, 9.622, 1.101], [0.953, 0.91, 7.698], [9.919, 9.311, 9.707], [3.638, 8.426, 4.468]], "Si": [[1.166, 0.734, 6.102], [2.094, 3.708, 1.558], [6.763, 2.697, 3.753], [1.873, 3.08, 4.451], [5.349, 3.565, 1.219], [1.251, 9.134, 0.193], [2.084, 8.24, 4.953], [0.217, 8.521, 2.627], [5.635, 8.809, 8.07], [2.252, 4.458, 8.966], [9.301, 2.657, 5.271], [6.806, 3.606, 6.66], [5.322, 6.419, 6.512], [4.857, 7.518, 3.723], [9.981, 4.751, 6.546], [6.987, 1.086, 7.942], [5.302, 4.057, 8.607], [5.194, 8.033, 0.913]]}}, "structure_relaxed_by_dft": {"cubic_cell_side_angstrom": 10.141, "positions_angstrom": {"Al": [[7.279, 5.976, 0.219], [9.672, 10.071, 8.171], [2.541, 6.642, 1.401], [8.245, 7.151, 7.473], [2.516, 5.522, 6.202], [3.231, 7.32, 8.664], [0.453, 1.329, 1.833], [4.961, 4.416, 4.33]], "La": [[9.13, 3.524, 9.542], [3.924, 1.015, 9.623], [7.369, 0.294, 1.08], [8.218, 9.297, 4.912], [9.577, 5.286, 3.043], [4.85, 0.389, 5.196]], "N": [[1.264, 4.829, 7.532], [0.461, 3.851, 5.112], [4.255, 7.161, 2.069], [5.889, 3.808, 2.8], [5.181, 6.182, 4.764], [3.707, 6.573, 7.097], [8.593, 3.563, 6.597], [3.684, 3.593, 8.615], [1.331, 3.667, 0.068], [1.494, 2.665, 2.81], [1.175, 7.91, 1.386], [5.902, 4.677, 10.119], [5.944, 4.965, 7.221], [6.396, 10.018, 8.957], [6.42, 7.689, 7.027], [9.828, 1.073, 5.316], [6.312, 2.651, 8.035], [6.011, 3.099, 5.222]], "O": [[6.912, 0.601, 6.36], [1.848, 5.25, 2.242], [2.369, 8.75, 9.23], [6.004, 8.66, 3.908], [8.4, 3.07, 3.915], [1.863, 9.376, 6.11], [1.686, 6.686, 5.156], [9.166, 2.028, 1.081], [1.136, 8.903, 3.87], [8.538, 1.257, 8.466], [9.17, 6.142, 6.267], [3.702, 3.526, 1.394], [4.833, 7.849, 9.354], [2.652, 6.021, 9.769], [5.712, 2.07, 0.677], [9.166, 7.568, 3.232], [6.732, 1.106, 3.445], [9.639, 9.982, 2.375], [8.483, 5.073, 1.183], [8.237, 6.171, 8.904], [3.121, 4.174, 4.824], [2.315, 1.725, 5.348], [4.427, 9.644, 7.331], [1.691, 0.47, 0.809], [9.019, 8.767, 7.149], [6.757, 7.552, 0.908], [5.014, 9.618, 1.136], [0.957, 0.911, 7.7], [9.896, 9.333, 9.718], [3.617, 8.422, 4.47]], "Si": [[1.168, 0.736, 6.108], [2.102, 3.74, 1.579], [6.781, 2.7, 3.739], [1.878, 3.084, 4.455], [5.356, 3.585, 1.205], [1.235, 9.13, 0.185], [2.076, 8.232, 4.979], [0.196, 8.515, 2.625], [5.635, 8.81, 8.075], [2.257, 4.442, 8.985], [9.307, 2.664, 5.26], [6.802, 3.598, 6.656], [5.318, 6.412, 6.517], [4.839, 7.516, 3.722], [9.967, 4.751, 6.54], [6.998, 1.086, 7.94], [5.313, 4.054, 8.599], [5.203, 8.037, 0.917]]}}, "run_times": ["a learned potential's quench at 7 K/ps in LAMMPS, 4 melts to a run, 4 runs (397 to 402 atoms): 3,137 to 4,922 s each on 4 vCPUs (AMD EPYC, Intel Xeon).", "a learned potential's quench of 6 small cells in LAMMPS (80 atoms): 243 s on 4 vCPUs (AMD EPYC).", "r²SCAN relaxation, 6 runs (80 atoms): 21 to 52 s each on 16 vCPUs (AMD EPYC).", "r²SCAN single point, 6 runs (80 atoms): 7 to 14 s each on 16 vCPUs (AMD EPYC, Intel Xeon).", "HSE06 single point, 6 runs (80 atoms): 12 to 23 s each on 16 vCPUs (AMD EPYC)."]}